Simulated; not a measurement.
{"property": "nucleation of a metal on a surface: a small cluster, flat against heaped", "metal": "Bi", "atoms": 6, "substrate": "Rh(111)", "series": ["Bi clusters on Rh(111), by the number of atoms", "Clusters of 6 atoms on Rh(111), by the metal", "Clusters of 6 Bi atoms, by the substrate"], "slab": "The slab was cut from the bulk crystal, and its lowest 32 atoms are held. Its cell has 64 atoms.", "method": "Plane-wave PAW DFT, with a dipole correction, a 3×3 k-mesh and 0.15 eV of Gaussian smearing, from which the energies are extrapolated to none. PBEsol (cutoff 420 eV) chose the structures. r²SCAN+rVV10 (450 eV) and RPBE (420 eV) relaxed those again wherever they give a value, with no wider search. Each of these has its own lattice constant. In the DFT code each final energy had a search for lower electronic states with collinear spins, which doesn't try every magnetic order. There is no spin–orbit, zero-point or thermal term, and no vibrations were calculated. The free atom is in each method's lowest state, which needn't be the real atom's.", "search": "The learned potentials PET-MAD-S v1.6.0 and PET-OMat-S v1.0.0 (with D3) relaxed 292 random, grown and altered starts, and any that split or came within 4.3 Å of its periodic image was dropped. PBEsol at 420 eV on a 2×2 k-mesh shifted off Γ began to relax 3 of their low structures, and went on with 3, of which 2 had the full settings. A potential also chose some of the relaxations' steps, but every structure here ends on DFT's own forces (at most 0.06 eV/Å, or 0.08 in the other relaxed methods).", "definitions": "A cluster is heaped if an atom sits on top of others, or stands over 1.2 Å above one and clearly further from the slab, so an upright one counts. Any other is called flat, and can be tilted, puckered or even three-dimensional. Either may be a saddle. One under which a bond of the slab has parted counts apart, as reacted. Reactions, alloying and defects weren't searched for. But for their difference, the energies are of the lower of flat and heaped, and a positive binding is a gain.", "known_errors": "This method missed our own marks against measurements. In r²SCAN+rVV10, dimers' binding on metals had a median error of 47% (0.09 eV; always guessing the measured median gives 34%), too strong in 6 of 14, with the right sign in 10 of 11 changes over 0.1 eV. Lone atoms' binding, nearly all on metals, had a median error of 26% (0.53 eV; always guessing the measured median gives 15%), too strong in 21 of 26, with the right sign in 48 of 62 changes over 0.1 eV. Whether the flat cluster of six is the lower gave the observed wetting in 50 of 59 pairs, and wrongly said 'wets' in 9 and 'does not wet' in 0, while guessing that metals alone are wetted gets 50. No nitride, silica or passivated face was among these. A search of twice the effort from another seed, on 25 random pairs of this sort, ended over 0.1 eV lower for 8 of 129 structures and as much higher for 1 (by at most 1.2 eV, or 11% of that one's binding against free atoms). It found 6 forms that the first hadn't, and missed 3. With a denser mesh (and a metal one layer thicker) or a wider sheet, the binding per atom of 12 clusters of four against free atoms moved by at most 0.09 eV (2%). Heaped less flat moved by at most 0.11 eV (10% of its mean size), but for one case whose new search missed the lowest heap, by 2.0 eV.", "doubts": ["Some of these results are doubtful; see the notes after them."], "forms_not_found": {"flat": "The potentials' search gave no flat structure, so DFT tried none."}, "structures_in_PBEsol": {"surface_cell_ang": [[10.69, 0.0], [5.35, 9.26]], "heaped": {"shape": "three-dimensional", "raised_atoms": 2, "distances_between_neighbours_ang": [2.79, 3.22, 3.23, 3.24, 3.24, 3.4, 3.43, 3.48, 3.48], "each_atom's_nearest_in_the_slab_ang": ["Rh 4.91", "Rh 2.60, Rh 2.75, Rh 2.76", "Rh 4.89", "Rh 2.59, Rh 2.76, Rh 2.77", "Rh 2.60, Rh 2.76, Rh 2.76", "Rh 2.59, Rh 2.75, Rh 2.77"], "heights_over_the_clean_slab's_highest_atom_but_H_ang": [5.0, 2.27, 4.99, 2.27, 2.27, 2.27], "largest_move_of_a_slab_atom_but_H_ang": 0.19, "bader_charge_e": 1.46, "atoms'_Hirshfeld_moments_muB": [0.0, 0.0, 0.0, 0.0, 0.0, 0.0], "moment_of_the_cell_muB": 0.0, "work_function_eV": 4.06, "binding_within_the_cluster_lifted_off_and_frozen_eV": 12.36, "binding_of_that_frozen_cluster_to_the_slab_eV": 9.86, "distance_to_its_periodic_image_ang": 6.1, "atoms_from_its_middle_ang": ["Bi 0.00 1.36 1.82", "Bi -1.70 1.76 -0.91", "Bi 0.00 -1.43 1.81", "Bi 1.71 -1.73 -0.91", "Bi 1.70 1.75 -0.91", "Bi -1.72 -1.72 -0.91"], "nearest_slab_atoms_ang": ["Rh 2.74 -2.34 -3.21", "Rh -2.74 -2.34 -3.21", "Rh 2.74 2.37 -3.21", "Rh -2.75 2.37 -3.21", "Rh -1.37 0.01 -3.02", "Rh 0.00 2.37 -2.99", "Rh 1.36 0.01 -3.02", "Rh 0.00 -2.33 -3.00"]}}, "lone_adatom": {"binding_against_the_free_atom_eV": {"PBEsol": 4.65, "r²SCAN+rVV10": 4.34, "RPBE": 3.63}, "in_PBEsol": {"each_atom's_nearest_in_the_slab_ang": ["Rh 2.65, Rh 2.65, Rh 2.65"], "heights_over_the_clean_slab's_highest_atom_but_H_ang": [2.17], "largest_move_of_a_slab_atom_but_H_ang": 0.06, "bader_charge_e": 0.48, "atoms'_Hirshfeld_moments_muB": [0.0], "moment_of_the_cell_muB": 0.0, "work_function_eV": 4.81}}, "free_atom's_unpaired_electrons": {"PBEsol": 3.0, "r²SCAN+rVV10": 3.0, "RPBE": 3.0}, "clean_slab_in_PBEsol": {"work_function_eV": 5.29}, "other_runs": "Those of the lone adatom, the clean slab and the other references are in this pair's record of two atoms, and each smaller cluster's in its own.", "notes_on_the_results": {"doubts": ["With 6 Bi, a heaped structure that was about 0.6 eV lower on the rough settings didn't keep that form as it was relaxed further. So the heaped one that is left lies high, and the energies that would rest on it are left out.", "With 4, 5 and 6 Bi a learned potential gave a lower structure that came too near its periodic image, such as an endless chain, so a larger cell may hold a lower and longer shape.", "The program questioned the state or energy of the flat cluster of 5 in r²SCAN+rVV10 (unconfirmed_state), the heaped cluster of 5 in r²SCAN+rVV10 (lower_energy_magnetic_state) and the heaped cluster in r²SCAN+rVV10 (unconfirmed_state).", "The clean slab is magnetic in r²SCAN+rVV10, which may be an artefact, and the energies there include whatever of that magnetism the metal quenches."]}, "run_times": ["search for a cluster's structures on the learned potential PET-MAD-S v1.6.0 (70 atoms): 736 s on 8 vCPUs (AMD EPYC).", "search for a cluster's structures on the learned potential PET-OMat-S v1.0.0 (70 atoms): 662 s on 8 vCPUs (AMD EPYC).", "PBEsol points of a first look at a cluster (first steps chosen on PET-MAD-S v1.6.0, corrected to them), in the DFT code (70 atoms): 26 s on one H100.", "PBEsol points of a first look at a cluster (first steps chosen on PET-OMat-S v1.0.0, corrected to them), in the DFT code, 2 runs (70 atoms): 16 s each on one H100.", "PBEsol points that relax a cluster (first steps chosen on PET-OMat-S v1.0.0, corrected to them), in the DFT code (70 atoms): 51 s on one H100.", "PBEsol points that relax a cluster, with the search for lower states (first steps chosen on PET-OMat-S v1.0.0, corrected to them), in the DFT code (70 atoms): 53 s on one H100.", "PBEsol points that relax a cluster, with the search for lower states (first steps chosen on PET-MAD-S v1.6.0, corrected to them), in the DFT code (70 atoms): 45 s on one H100.", "r²SCAN+rVV10 points that relax a cluster, with the search for lower states (first steps chosen on PET-MAD-S v1.6.0, corrected to them), in the DFT code (70 atoms): 150 s on one H100.", "RPBE points that relax a cluster, with the search for lower states (first steps chosen on PET-MAD-S v1.6.0, corrected to them), in the DFT code (70 atoms): 31 s on one H100.", "PBEsol single points of a cluster lifted off its slab, with the search for lower states, in the DFT code (6 atoms): 9 s on one H100."]}